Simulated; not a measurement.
{"material": "Cc Cu₂SnS₃(010) on Pnma YScO₃(100)", "family": "junctions of semiconductors and insulators", "design": {"substrate": "YScO3", "film": "Cu2SnS3", "fit": 1}, "method": "One abrupt interface between two stoichiometric slabs in vacuum, at 0 K, with the film strained to the substrate. Indices are on the axes of each space group's standard setting. Each crystal was relaxed beforehand in r²SCAN+rVV10 in VASP. The learned potential PET-MAD ranked its faces and endings, and with D3 chose the arrangement, and but for magnetic metals and some other magnets set the film's thinning and inner displacements and each slab's far face, which DFT holds as they are. r²SCAN+rVV10 in our DFT code (PAW, 480 eV, dipole correction) relaxed up to 6 Å on each side of the interface, and the same atoms of each slab alone, for up to three pairs of endings. The values are those of the pair with the highest work of separation less the cost of its two cuts, which is the potential's less what the bare slabs gain in DFT. Band edges are those of the unstrained bulk crystals in HSE06, plus any spin–orbit shift from r²SCAN in VASP, lined up by the atoms' potentials in each slab's middle, and followed to the interface along any field there.", "check_against_measurements": {"summary": "The valence offsets were compared with published measurements on 103 pairs, whatever face was measured, and the conduction offsets on 40, many of them derived from measured gaps. They were 0.91 and 0.93 eV off (root mean square). Half of the valence offsets were within 0.38 eV, but 19 missed by over 1 eV, and the worst by 3.9 eV. Sorted afterwards, those with a face that is said to be made neutral by a partly filled plane, or with a warning of a field, did no better than predicting no change, and those with a gap of over 6 eV were about 1.2 eV off. The work and the dipole are unchecked. About a fifth of the library was added after this comparison: most of its magnets, ordered alloys and semimetals, every crystal of over 24 atoms, and those with Pr, Nd or a noble gas.", "properties": {"valence offset": {"bar": "missed, with a mean error in a change of 0.92 eV, against a bar of 0.35 and 1.76 for predicting no change", "least_change_taken_as_resolved": "0.95 eV"}, "conduction offset": {"bar": "missed, with a mean error in a change of 0.70 eV, against a bar of 0.35 and 1.42 for predicting no change", "least_change_taken_as_resolved": "0.95 eV"}}}, "known_limit": "Our DFT code often warns that a k-mesh, which is shifted off Γ, lacks the crystal's symmetry. For 107 bulk crystals with that warning, the HSE06 gaps were within 0.1 eV of VASP's. Its effect on the slabs is untested.", "warnings": ["Nothing tests how far the two crystals would react in time, or whether this interface could be grown. Other faces, endings or oxygen contents can give very different values."], "caution": "Some of these results are doubtful; see the notes after them.", "substrate": {"formula": "YScO3", "space_group": "Pnma", "lattice_lengths_A": [5.715, 7.888, 5.417], "face": "(100)", "cells_in_the_ending": 1, "outer_planes_before_relaxing": "O₂, YO at 0.8 Å, Sc₂ at 1.1 Å, YO at 1.4 Å", "on_the_relaxed_bare_face": "each element's outermost atom lies at a depth of 0.0 Å for O, 0.7 Å for Y and 0.9 Å for Sc", "hse06_gap_eV": 6.3, "r2scan_rvv10_gap_without_spin_orbit_coupling_eV": 5.03, "spin_orbit_coupling_included": true, "bare_ionisation_energy_eV": 7.09, "bare_electron_affinity_eV": 0.79}, "film": {"formula": "Cu2SnS3", "space_group": "Cc", "lattice_lengths_A": [6.613, 11.466, 6.634], "face": "(010)", "cells_in_the_ending": 1, "outer_planes_before_relaxing": "CuSnS₂, Cu₂S₂ at 1.9 Å", "on_the_relaxed_bare_face": "each element's outermost atom lies at a depth of 0.0 Å for S, 0.7 Å for Cu and 0.7 Å for Sn", "note": "The lattice lengths are the unstrained crystal's, and the bare levels the strained film's.", "hse06_gap_eV": 0.6, "r2scan_rvv10_gap_without_spin_orbit_coupling_eV": 0.04, "spin_orbit_coupling_included": true, "bare_ionisation_energy_eV": 5.58, "bare_electron_affinity_eV": 4.97}, "fit": "2 cells of Cu₂SnS₃(010) on 2 of YScO₃(100), with [101] along [010], in 85.5 Å² and 236 atoms; the film is strained by +3.3% and +0.1% in the plane and −1.0% along its normal", "values": {"valence_offset_eV": 3.18, "conduction_offset_eV": -2.52, "work_of_separation_J_per_m2": 1.22, "shortest_distance_across_A": 2.06, "interface_dipole_eV": 1.67, "alignment": "straddling (type I), with the lower conduction edge in Cu₂SnS₃ and the higher valence edge in Cu₂SnS₃"}, "standard_errors": {}, "definitions": {"valence_offset_eV": "The film's valence edge less the substrate's.", "conduction_offset_eV": "The film's conduction edge less the substrate's.", "work_of_separation_J_per_m2": "The energy to part the interface into two relaxed slabs, with the film still strained.", "shortest_distance_across_A": "The shortest distance between an atom of the substrate and one of the film.", "interface_dipole_eV": "How far joining raises the film's levels against the substrate's, from where a common vacuum level puts them."}, "search": ["the learned potential PET-MAD, with D3's dispersion, relaxed 32 placings of 2 pairs of endings, and has a work of separation of 1.33 J/m² for this one", "YScO₃ ends, before relaxing and in one cell of its face, in O₂, YO at 0.8 Å, Sc₂ at 1.1 Å, YO at 1.4 Å", "Cu₂SnS₃ ends, before relaxing and in one cell of its face, in CuSnS₂, Cu₂S₂ at 1.9 Å"], "other_endings": ["in the same DFT with Cu₂SnS₃ ending in CuS, CuSnS₂ at 2.0 Å (the cut goes through a plane of Cu₂S₂, and leaves it partly filled, with CuS), which ranks 0.22 J/m² behind: valence offset +2.97 eV, conduction offset −2.73 eV, dipole +1.67 eV and work of separation 0.99 J/m², with a bare ionisation energy of 5.80 eV for Cu₂SnS₃ and Cu–O nearest across (its joined cell's furthest atom, of Cu, moved 2.62 Å; less sure, for a rearranged joined cell)"], "bonding": "shortest distance across 2.06 Å (Sn–O, the film's atom first); contacts within 1.17 times their covalent radii and 0.7 Å of both atoms' shortest: Sn–O 2.3 per nm² at 2.06 Å, Cu–O 2.3 per nm² at 2.10–2.11 Å, S–Y 4.7 per nm² at 2.74–3.44 Å", "structure": {"cell_A": [[0.0, 7.888, 0.0], [-10.834, 0.0, 0.0], [0.0, 0.0, 56.0]], "symbols": "O O Y O Sc Sc O Y O O O O Y O Sc Sc O Y O O O O Y O Sc Sc O Y O O O O Y O Sc Sc O Y O O O O Y O Sc Sc O Y O O O O Y O Sc Sc O Y O O O O Y O Sc Sc O Y O O O O Y O Sc Sc O Y O O O O Y O Sc Sc O Y O O O O Y O Sc Sc O Y O O O O Y O Sc Sc O Y O O O O Y O Sc Sc O Y O O O O Y O Sc Sc O Y O O O O Y O Sc Sc O Y O O Cu S S Sn S Cu Cu S Sn S S Cu Cu S S Sn S Cu Cu S Sn S S Cu Cu S S Sn S Cu Cu S Sn S S Cu Cu S S Sn S Cu Cu S Sn S S Cu Cu S S Sn S Cu Cu S Sn S S Cu Cu S S Sn S Cu Cu S Sn S S Cu Cu S S Sn S Cu Cu S Sn S S Cu Cu S S Sn S Cu Cu S Sn S S Cu", "substrate_atoms": 140, "positions_from_the_learned_potential_A": [[-1.98, 3.81, 7.26], [-1.98, 0.14, 7.26], [-2.62, 5.92, 7.93], [-4.84, 1.97, 7.71], [-5.59, 0.12, 8.12], [-5.59, 3.83, 8.12], [-0.51, 5.92, 8.27], [-2.76, 1.98, 8.27], [-3.84, 4.49, 9.22], [-3.84, 7.35, 9.22], [-1.02, 3.44, 9.86], [-1.02, 0.51, 9.86], [-5.27, 5.92, 10.53], [-3.43, 1.97, 10.54], [-2.74, 0.02, 10.9], [-2.74, 3.92, 10.9], [-2.03, 5.92, 11.15], [-0.11, 1.97, 11.29], [-4.37, 4.48, 12.05], [-4.37, 7.35, 12.05], [-1.68, 3.41, 12.66], [-1.68, 0.53, 12.66], [-2.81, 5.92, 13.4], [-4.71, 1.97, 13.43], [-5.42, 0.0, 13.76], [-5.42, 3.94, 13.76], [-0.7, 5.92, 14.08], [-2.61, 1.97, 14.12], [-3.73, 4.48, 14.86], [-3.73, 7.36, 14.86], [-1.03, 3.41, 15.51], [-1.03, 0.53, 15.51], [-5.31, 5.92, 16.25], [-3.41, 1.97, 16.29], [-2.71, 0.0, 16.62], [-2.71, 3.94, 16.62], [-2.01, 5.92, 16.94], [-0.1, 1.97, 16.98], [-4.39, 4.48, 17.72], [-4.39, 7.36, 17.72], [-1.68, 3.41, 18.37], [-1.68, 0.53, 18.37], [-2.81, 5.92, 19.11], [-4.71, 1.97, 19.15], [-5.42, 0.0, 19.47], [-5.42, 3.94, 19.47], [-0.7, 5.92, 19.8], [-2.61, 1.97, 19.84], [-3.73, 4.48, 20.58], [-3.73, 7.36, 20.58], [-1.03, 3.44, 21.22], [-1.03, 0.56, 21.21], [-5.32, 5.95, 21.97], [-3.39, 1.98, 22.05], [-2.69, 7.88, 22.28], [-2.69, 3.96, 22.32], [-2.03, 5.93, 22.63], [-0.12, 2.0, 22.68], [-4.34, 4.51, 23.44], [-4.41, 7.46, 23.38], [-1.64, 3.37, 24.05], [-1.62, 0.46, 24.06], [-2.72, 6.01, 24.84], [-4.87, 2.03, 24.87], [-5.35, 7.84, 25.15], [-5.33, 4.06, 25.1], [-0.6, 5.89, 25.21], [-2.77, 1.9, 25.32], [-3.53, 4.2, 26.16], [-3.55, 7.72, 26.01], [-7.4, 3.81, 7.26], [-7.4, 0.14, 7.26], [-8.04, 5.92, 7.93], [-10.26, 1.97, 7.71], [-0.17, 0.12, 8.12], [-0.17, 3.83, 8.12], [-5.92, 5.92, 8.27], [-8.18, 1.98, 8.27], [-9.26, 4.49, 9.22], [-9.26, 7.35, 9.22], [-6.43, 3.44, 9.86], [-6.43, 0.51, 9.86], [-10.69, 5.92, 10.53], [-8.84, 1.97, 10.54], [-8.16, 0.02, 10.9], [-8.16, 3.92, 10.9], [-7.45, 5.92, 11.15], [-5.53, 1.97, 11.29], [-9.79, 4.48, 12.05], [-9.79, 7.35, 12.05], [-7.1, 3.41, 12.66], [-7.1, 0.53, 12.66], [-8.23, 5.92, 13.4], [-10.13, 1.97, 13.43], [0.0, 0.0, 13.76], [0.0, 3.94, 13.76], [-6.12, 5.92, 14.08], [-8.02, 1.97, 14.12], [-9.15, 4.48, 14.86], [-9.15, 7.36, 14.86], [-6.44, 3.41, 15.51], [-6.44, 0.53, 15.51], [-10.73, 5.92, 16.25], [-8.83, 1.97, 16.29], [-8.13, 0.0, 16.62], [-8.13, 3.94, 16.62], [-7.42, 5.92, 16.94], [-5.52, 1.97, 16.98], [-9.81, 4.48, 17.72], [-9.81, 7.36, 17.72], [-7.1, 3.41, 18.37], [-7.1, 0.53, 18.37], [-8.23, 5.92, 19.11], [-10.13, 1.97, 19.15], [0.0, 0.0, 19.47], [0.0, 3.94, 19.47], [-6.12, 5.92, 19.8], [-8.02, 1.97, 19.84], [-9.15, 4.48, 20.58], [-9.15, 7.36, 20.58], [-6.45, 3.39, 21.21], [-6.44, 0.5, 21.22], [-10.74, 5.89, 21.97], [-8.8, 1.96, 22.05], [-8.11, 7.87, 22.32], [-8.11, 3.95, 22.28], [-7.45, 5.91, 22.63], [-5.54, 1.94, 22.68], [-9.83, 4.36, 23.37], [-9.76, 7.32, 23.44], [-7.03, 3.48, 24.06], [-7.06, 0.57, 24.05], [-8.13, 5.83, 24.85], [-10.29, 1.92, 24.87], [-10.75, 7.77, 25.1], [-10.77, 3.99, 25.15], [-6.01, 5.95, 25.22], [-8.19, 2.05, 25.31], [-8.96, 4.12, 26.0], [-8.95, 7.63, 26.16], [-10.6, 1.98, 48.06], [-9.6, 3.88, 48.69], [-9.6, 0.1, 48.74], [-10.63, 5.94, 48.07], [-7.08, 5.91, 46.82], [-2.89, 7.87, 46.79], [-2.97, 3.9, 46.78], [-1.71, 5.88, 46.62], [-0.17, 1.86, 44.94], [-9.68, 4.03, 44.89], [-9.6, 7.77, 44.82], [-0.2, 5.95, 44.86], [-2.89, 3.97, 42.95], [-1.47, 5.79, 42.92], [-6.96, 6.0, 42.85], [-2.85, 7.78, 42.83], [-9.75, 7.87, 41.16], [-0.1, 5.89, 41.07], [-5.52, 5.9, 41.02], [-9.75, 3.93, 40.93], [-8.27, 7.78, 39.27], [-1.54, 6.0, 39.24], [-6.89, 5.8, 39.17], [-8.31, 3.98, 39.13], [-0.18, 2.0, 37.28], [-9.6, 3.82, 37.24], [-9.66, 0.08, 37.18], [-0.15, 5.81, 37.15], [-7.04, 5.9, 35.49], [-2.81, 7.87, 35.4], [-2.81, 3.93, 35.34], [-1.62, 5.9, 35.25], [-0.15, 1.87, 33.59], [-9.67, 4.03, 33.56], [-9.59, 7.77, 33.5], [-0.18, 5.95, 33.45], [-2.91, 3.97, 31.6], [-1.5, 5.78, 31.63], [-6.97, 6.02, 31.56], [-2.86, 7.77, 31.46], [-9.79, 0.02, 29.84], [-0.05, 5.89, 29.85], [-5.43, 5.94, 29.81], [-9.76, 3.93, 29.58], [-8.22, 7.67, 28.07], [-1.44, 6.13, 28.05], [-6.89, 5.72, 28.07], [-8.19, 3.82, 27.93], [-5.19, 5.93, 48.06], [-4.18, 7.82, 48.69], [-4.18, 4.05, 48.74], [-5.21, 2.0, 48.07], [-1.66, 1.96, 46.82], [-8.3, 3.93, 46.79], [-8.39, 7.84, 46.78], [-7.12, 1.93, 46.62], [-5.58, 5.8, 44.94], [-4.27, 0.08, 44.89], [-4.19, 3.82, 44.82], [-5.62, 2.0, 44.86], [-8.3, 0.03, 42.95], [-6.89, 1.85, 42.92], [-1.54, 2.06, 42.85], [-8.27, 3.84, 42.83], [-4.33, 3.93, 41.16], [-5.52, 1.95, 41.07], [-0.1, 1.95, 41.02], [-4.33, 7.87, 40.93], [-2.86, 3.84, 39.27], [-6.96, 2.06, 39.24], [-1.47, 1.85, 39.17], [-2.89, 0.03, 39.13], [-5.59, 5.94, 37.28], [-4.18, 7.77, 37.24], [-4.25, 4.03, 37.18], [-5.56, 1.87, 37.15], [-1.63, 1.96, 35.49], [-8.23, 3.92, 35.4], [-8.23, 7.87, 35.34], [-7.04, 1.95, 35.25], [-5.56, 5.81, 33.59], [-4.25, 0.09, 33.56], [-4.18, 3.82, 33.5], [-5.6, 2.0, 33.45], [-8.31, 0.07, 31.61], [-6.88, 1.86, 31.56], [-1.56, 2.06, 31.5], [-8.28, 3.84, 31.46], [-4.37, 3.9, 29.83], [-5.56, 1.95, 29.7], [-0.12, 1.99, 29.68], [-4.34, 0.03, 29.57], [-2.79, 4.19, 28.06], [-6.9, 1.86, 27.72], [-1.47, 2.1, 27.73], [-2.75, 0.12, 27.93]], "relaxed_positions_A": [[-1.98, 3.81, 7.26], [-1.98, 0.14, 7.26], [-2.62, 5.92, 7.93], [-4.84, 1.97, 7.71], [-5.59, 0.12, 8.12], [-5.59, 3.83, 8.12], [-0.51, 5.92, 8.27], [-2.76, 1.98, 8.27], [-3.84, 4.49, 9.22], [-3.84, 7.35, 9.22], [-1.02, 3.44, 9.86], [-1.02, 0.51, 9.86], [-5.27, 5.92, 10.53], [-3.43, 1.97, 10.54], [-2.74, 0.02, 10.9], [-2.74, 3.92, 10.9], [-2.03, 5.92, 11.15], [-0.11, 1.97, 11.29], [-4.37, 4.48, 12.05], [-4.37, 7.35, 12.05], [-1.68, 3.41, 12.66], [-1.68, 0.53, 12.66], [-2.81, 5.92, 13.4], [-4.71, 1.97, 13.43], [-5.42, 0.0, 13.76], [-5.42, 3.94, 13.76], [-0.7, 5.92, 14.08], [-2.61, 1.97, 14.12], [-3.73, 4.48, 14.86], [-3.73, 7.36, 14.86], [-1.03, 3.41, 15.51], [-1.03, 0.53, 15.51], [-5.31, 5.92, 16.25], [-3.41, 1.97, 16.29], [-2.71, 0.0, 16.62], [-2.71, 3.94, 16.62], [-2.01, 5.92, 16.94], [-0.1, 1.97, 16.98], [-4.39, 4.48, 17.72], [-4.39, 7.36, 17.72], [-1.68, 3.41, 18.37], [-1.68, 0.53, 18.37], [-2.81, 5.92, 19.11], [-4.71, 1.97, 19.15], [-5.42, 0.0, 19.47], [-5.42, 3.94, 19.47], [-0.7, 5.92, 19.8], [-2.61, 1.97, 19.84], [-3.73, 4.48, 20.58], [-3.73, 7.36, 20.58], [-1.03, 3.44, 21.21], [-1.03, 0.56, 21.2], [-5.32, 5.95, 21.99], [-3.39, 1.98, 22.04], [-2.69, 7.89, 22.29], [-2.69, 3.96, 22.32], [-2.05, 5.93, 22.61], [-0.12, 2.0, 22.69], [-4.34, 4.51, 23.44], [-4.41, 7.48, 23.38], [-1.64, 3.36, 24.03], [-1.62, 0.45, 24.06], [-2.73, 6.02, 24.84], [-4.87, 2.04, 24.87], [-5.37, 7.86, 25.17], [-5.33, 4.07, 25.12], [-0.59, 5.88, 25.13], [-2.78, 1.9, 25.33], [-3.52, 4.21, 26.16], [-3.56, 7.73, 26.0], [-7.4, 3.81, 7.26], [-7.4, 0.14, 7.26], [-8.04, 5.92, 7.93], [-10.26, 1.97, 7.71], [-0.17, 0.12, 8.12], [-0.17, 3.83, 8.12], [-5.92, 5.92, 8.27], [-8.18, 1.98, 8.27], [-9.26, 4.49, 9.22], [-9.26, 7.35, 9.22], [-6.43, 3.44, 9.86], [-6.43, 0.51, 9.86], [-10.69, 5.92, 10.53], [-8.84, 1.97, 10.54], [-8.16, 0.02, 10.9], [-8.16, 3.92, 10.9], [-7.45, 5.92, 11.15], [-5.53, 1.97, 11.29], [-9.79, 4.48, 12.05], [-9.79, 7.35, 12.05], [-7.1, 3.41, 12.66], [-7.1, 0.53, 12.66], [-8.23, 5.92, 13.4], [-10.13, 1.97, 13.43], [0.0, 0.0, 13.76], [0.0, 3.94, 13.76], [-6.12, 5.92, 14.08], [-8.02, 1.97, 14.12], [-9.15, 4.48, 14.86], [-9.15, 7.36, 14.86], [-6.44, 3.41, 15.51], [-6.44, 0.53, 15.51], [-10.73, 5.92, 16.25], [-8.83, 1.97, 16.29], [-8.13, 0.0, 16.62], [-8.13, 3.94, 16.62], [-7.42, 5.92, 16.94], [-5.52, 1.97, 16.98], [-9.81, 4.48, 17.72], [-9.81, 7.36, 17.72], [-7.1, 3.41, 18.37], [-7.1, 0.53, 18.37], [-8.23, 5.92, 19.11], [-10.13, 1.97, 19.15], [0.0, 0.0, 19.47], [0.0, 3.94, 19.47], [-6.12, 5.92, 19.8], [-8.02, 1.97, 19.84], [-9.15, 4.48, 20.58], [-9.15, 7.36, 20.58], [-6.45, 3.38, 21.2], [-6.44, 0.51, 21.21], [-10.74, 5.88, 21.99], [-8.8, 1.96, 22.05], [-8.11, 7.87, 22.32], [-8.11, 3.95, 22.29], [-7.46, 5.91, 22.62], [-5.54, 1.94, 22.69], [-9.83, 4.35, 23.38], [-9.76, 7.33, 23.44], [-7.04, 3.5, 24.06], [-7.05, 0.58, 24.03], [-8.14, 5.82, 24.84], [-10.29, 1.91, 24.87], [-10.75, 7.76, 25.12], [-10.79, 3.98, 25.17], [-6.01, 5.95, 25.16], [-8.2, 2.05, 25.32], [-8.97, 4.11, 26.0], [-8.94, 7.62, 26.16], [-10.58, 1.98, 48.06], [-9.57, 3.88, 48.69], [-9.58, 0.1, 48.74], [-10.6, 5.95, 48.06], [-7.05, 5.91, 46.82], [-2.86, 7.87, 46.79], [-2.95, 3.9, 46.78], [-1.68, 5.88, 46.62], [-0.14, 1.86, 44.94], [-9.66, 4.03, 44.89], [-9.58, 7.77, 44.82], [-0.17, 5.95, 44.86], [-2.86, 3.97, 42.95], [-1.44, 5.8, 42.91], [-6.93, 6.0, 42.85], [-2.83, 7.79, 42.82], [-9.73, 7.87, 41.16], [-0.08, 5.9, 41.07], [-5.5, 5.9, 41.01], [-9.72, 3.93, 40.92], [-8.25, 7.79, 39.27], [-1.51, 6.01, 39.23], [-6.86, 5.8, 39.17], [-8.28, 3.98, 39.13], [-0.15, 2.0, 37.28], [-9.57, 3.82, 37.24], [-9.64, 0.09, 37.18], [-0.12, 5.81, 37.15], [-7.02, 5.9, 35.49], [-2.79, 7.87, 35.39], [-2.79, 3.93, 35.34], [-1.59, 5.9, 35.25], [-0.12, 1.87, 33.59], [-9.64, 4.03, 33.56], [-9.57, 7.77, 33.49], [-0.16, 5.95, 33.45], [-2.86, 3.95, 31.6], [-1.45, 5.77, 31.61], [-6.95, 6.02, 31.54], [-2.83, 7.77, 31.47], [-9.77, 0.02, 29.83], [-0.03, 5.88, 29.83], [-5.41, 5.95, 29.8], [-9.71, 3.93, 29.56], [-8.18, 7.66, 28.07], [-1.38, 6.12, 27.98], [-6.83, 5.71, 28.02], [-8.12, 3.82, 27.9], [-5.16, 5.93, 48.06], [-4.15, 7.83, 48.69], [-4.16, 4.05, 48.74], [-5.18, 2.0, 48.06], [-1.64, 1.97, 46.82], [-8.28, 3.93, 46.79], [-8.36, 7.84, 46.78], [-7.1, 1.94, 46.62], [-5.56, 5.8, 44.94], [-4.24, 0.08, 44.89], [-4.16, 3.82, 44.82], [-5.59, 2.01, 44.86], [-8.28, 0.03, 42.95], [-6.86, 1.85, 42.91], [-1.51, 2.06, 42.85], [-8.25, 3.84, 42.82], [-4.31, 3.93, 41.16], [-5.49, 1.95, 41.07], [-0.08, 1.96, 41.01], [-4.3, 7.87, 40.92], [-2.83, 3.84, 39.27], [-6.93, 2.06, 39.23], [-1.44, 1.85, 39.17], [-2.86, 0.03, 39.13], [-5.57, 5.95, 37.28], [-4.15, 7.77, 37.24], [-4.22, 4.03, 37.18], [-5.54, 1.87, 37.15], [-1.6, 1.96, 35.49], [-8.2, 3.92, 35.39], [-8.2, 7.87, 35.34], [-7.01, 1.96, 35.25], [-5.54, 5.82, 33.59], [-4.22, 0.09, 33.56], [-4.15, 3.83, 33.49], [-5.57, 2.01, 33.45], [-8.27, 0.05, 31.61], [-6.84, 1.85, 31.55], [-1.53, 2.05, 31.5], [-8.24, 3.83, 31.47], [-4.35, 3.91, 29.82], [-5.53, 1.95, 29.69], [-0.1, 2.0, 29.67], [-4.28, 0.03, 29.55], [-2.76, 4.2, 28.07], [-6.85, 1.84, 27.7], [-1.44, 2.11, 27.72], [-2.68, 0.1, 27.9]], "largest_force_eV_per_A": 0.02}, "notes_on_the_results": {"warnings": ["r²SCAN all but closes Cu₂SnS₃'s gap, so its edges are less sure."]}, "run_times": ["structure search with the learned potential PET-MAD and D3 (236 atoms): 479 s on 16 vCPUs (Intel Xeon).", "r²SCAN+rVV10 potentials and edges of a bulk crystal in our DFT code, 2 runs (12 to 20 atoms): 13 to 27 s each on 16 vCPUs (AMD EPYC, Intel Xeon).", "HSE06 band edges of a bulk crystal in our DFT code (20 atoms): 14 s on 60 vCPUs (AMD EPYC).", "HSE06 band edges of a bulk crystal in our DFT code (12 atoms): 27 s on 16 vCPUs (AMD EPYC).", "r²SCAN+rVV10 relaxation of a slab in our DFT code, 5 runs (96 to 236 atoms): 100 to 2,102 s each on 16 vCPUs (Intel Xeon).", "r²SCAN+rVV10 single point of a slab in our DFT code, 5 runs (96 to 236 atoms): 40 to 801 s each on 16 vCPUs (AMD EPYC, Intel Xeon)."]}